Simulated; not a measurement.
{"material": "amorphous Si₉₅Ti₅ oxynitride with 23% N", "family": "silicate, aluminate and oxynitride glasses", "design": {"Al": 0, "Mg": 0, "Sr": 0, "La": 0, "Y": 0, "Sc": 0, "Ta": 0, "Ti": 5, "nitrogen": 23}, "nominal_atomic_percent": {"Si": 34.01, "Ti": 1.79, "O": 49.44, "N": 14.77}, "method": "One small cell of this glass, which a learned potential quenched from the melt. r²SCAN in the DFT code relaxed the atoms without spin, in a cell whose volume the potential had set, and HSE06 was run on the result. A gap lies between a cell's highest filled and lowest empty levels at Γ, so tail and defect states count. The formation energy is from the elements' crystals and O₂ and N₂ molecules, with no correction. The quench is many orders of magnitude faster than any real melt's, and the glass has no hydrogen or pores, so a deposited film may be denser or lighter. This composition may crystallise, unmix or lose nitrogen when it is really melted.", "check_against_measurements": "None of these values has been checked against measurements.", "atoms_in_the_cell": {"N": 12, "O": 40, "Si": 27, "Ti": 2}, "shows_crystalline_order": false, "formation_energy_ev_per_atom": -2.404, "r2scan_gap_ev": 2.818, "hse06_gap_ev": 4.004, "relaxation": {"converged": true, "steps": 8, "energy_change_ev": -0.132, "largest_force_left_ev_per_angstrom": 0.059}, "structure_from_the_learned_potential": {"cubic_cell_side_angstrom": 10.303, "positions_angstrom": {"N": [[3.329, 3.048, 6.417], [1.712, 7.88, 8.405], [1.602, 7.969, 1.016], [9.05, 0.283, 8.173], [7.28, 2.582, 7.444], [5.37, 4.185, 7.782], [6.101, 4.466, 1.816], [2.047, 4.739, 4.455], [7.594, 4.914, 9.488], [2.625, 5.13, 8.224], [10.279, 3.976, 0.105], [6.768, 8.632, 2.668]], "O": [[9.853, 1.55, 6.277], [8.477, 0.354, 2.653], [5.625, 8.371, 5.326], [4.204, 8.344, 1.837], [1.803, 2.528, 8.666], [4.831, 5.519, 9.84], [6.397, 7.009, 0.698], [5.115, 1.34, 5.687], [2.426, 7.442, 3.512], [5.719, 9.539, 0.133], [5.342, 6.468, 3.572], [2.222, 2.059, 1.254], [7.682, 6.902, 4.669], [7.638, 0.663, 5.624], [8.418, 9.363, 0.434], [7.344, 4.31, 4.25], [0.787, 3.901, 6.666], [0.719, 5.898, 2.435], [9.548, 1.403, 0.468], [0.313, 9.078, 6.232], [7.731, 5.208, 6.737], [3.404, 5.358, 2.206], [1.715, 0.149, 7.477], [2.358, 10.068, 2.706], [5.134, 9.19, 7.849], [0.376, 1.613, 2.912], [9.651, 5.208, 4.891], [4.571, 3.976, 4.066], [9.394, 6.547, 0.526], [1.143, 6.446, 6.363], [8.468, 2.989, 2.216], [10.157, 5.822, 8.52], [4.798, 1.247, 8.783], [3.237, 9.587, 9.761], [3.168, 8.585, 6.164], [2.764, 2.089, 3.897], [0.629, 9.911, 9.874], [4.684, 6.725, 7.326], [9.574, 8.203, 2.483], [6.449, 2.064, 3.453]], "Si": [[6.294, 5.429, 0.289], [4.335, 5.437, 8.283], [8.343, 1.392, 6.988], [5.721, 8.369, 1.287], [0.79, 5.076, 5.553], [9.342, 5.237, 9.828], [1.794, 8.849, 6.959], [7.09, 4.23, 7.899], [1.822, 8.8, 9.837], [7.094, 3.503, 2.873], [3.174, 3.425, 4.749], [8.091, 5.419, 5.174], [0.151, 7.149, 1.58], [0.134, 0.229, 7.032], [4.858, 5.082, 2.893], [9.368, 0.007, 9.827], [6.365, 7.628, 4.059], [8.312, 9.143, 2.092], [2.665, 8.513, 2.296], [2.16, 5.851, 3.158], [4.718, 9.981, 9.216], [9.291, 1.622, 2.119], [6.423, 1.317, 4.849], [4.681, 8.202, 6.645], [2.156, 3.594, 7.507], [1.985, 1.362, 2.699], [1.319, 6.267, 7.999]], "Ti": [[0.949, 2.557, 10.27], [5.001, 2.371, 7.327]]}}, "structure_relaxed_by_dft": {"cubic_cell_side_angstrom": 10.303, "positions_angstrom": {"N": [[3.307, 3.034, 6.416], [1.748, 7.857, 8.418], [1.602, 7.974, 1.024], [9.073, 0.312, 8.178], [7.28, 2.589, 7.317], [5.38, 4.168, 7.759], [6.11, 4.476, 1.831], [2.066, 4.78, 4.461], [7.608, 4.892, 9.479], [2.628, 5.09, 8.224], [10.302, 3.969, 0.12], [6.756, 8.639, 2.667]], "O": [[9.882, 1.5, 6.251], [8.508, 0.344, 2.688], [5.598, 8.37, 5.341], [4.203, 8.342, 1.835], [1.731, 2.499, 8.628], [4.844, 5.499, 9.826], [6.374, 6.988, 0.717], [5.128, 1.326, 5.71], [2.423, 7.459, 3.503], [5.694, 9.518, 0.097], [5.35, 6.475, 3.574], [2.264, 2.047, 1.233], [7.673, 6.947, 4.682], [7.66, 0.597, 5.627], [8.393, 9.366, 0.456], [7.394, 4.354, 4.239], [0.775, 3.93, 6.647], [0.726, 5.889, 2.425], [9.548, 1.383, 0.474], [0.275, 9.042, 6.253], [7.746, 5.221, 6.732], [3.419, 5.366, 2.21], [1.734, 0.089, 7.47], [2.362, 10.082, 2.707], [5.03, 9.198, 7.844], [0.395, 1.647, 2.899], [9.674, 5.304, 4.885], [4.585, 4.0, 4.095], [9.407, 6.548, 0.513], [1.172, 6.474, 6.395], [8.47, 2.988, 2.209], [10.18, 5.796, 8.524], [4.774, 1.265, 8.794], [3.196, 9.632, 9.811], [3.126, 8.533, 6.121], [2.764, 2.116, 3.892], [0.581, 9.85, 9.855], [4.663, 6.712, 7.329], [9.557, 8.178, 2.489], [6.496, 2.098, 3.533]], "Si": [[6.296, 5.413, 0.277], [4.332, 5.412, 8.272], [8.371, 1.382, 6.962], [5.71, 8.371, 1.27], [0.804, 5.122, 5.554], [9.358, 5.231, 9.827], [1.768, 8.786, 6.943], [7.091, 4.223, 7.865], [1.811, 8.795, 9.838], [7.114, 3.52, 2.886], [3.174, 3.441, 4.746], [8.108, 5.471, 5.178], [0.156, 7.149, 1.581], [0.16, 0.201, 7.039], [4.861, 5.087, 2.906], [9.345, 10.299, 9.831], [6.347, 7.646, 4.073], [8.314, 9.146, 2.108], [2.665, 8.534, 2.295], [2.173, 5.868, 3.144], [4.665, 10.0, 9.215], [9.305, 1.617, 2.121], [6.484, 1.415, 4.958], [4.629, 8.184, 6.648], [2.119, 3.574, 7.504], [2.004, 1.383, 2.674], [1.348, 6.251, 8.022]], "Ti": [[0.954, 2.539, 10.27], [4.955, 2.359, 7.309]]}}, "run_times": ["a learned potential's quench at 7 K/ps in LAMMPS, 4 melts to a run, 4 runs (397 to 402 atoms): 3,921 to 4,341 s each on 4 vCPUs (AMD EPYC).", "a learned potential's quench of 6 small cells in LAMMPS (81 atoms): 338 s on 4 vCPUs (AMD EPYC).", "r²SCAN relaxation, 6 runs (81 atoms): 39 to 131 s each on 16 vCPUs (Intel Xeon).", "r²SCAN single point, 6 runs (81 atoms): 5 to 15 s each on 16 vCPUs (AMD EPYC, Intel Xeon).", "HSE06 single point, 6 runs (81 atoms): 22 to 41 s each on 16 vCPUs (Intel Xeon)."]}